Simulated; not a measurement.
{"series": "Local modes of N_i in crystalline InGaZnO₄, with Ga and Zn ordered in rows, by charge", "what_changes": "the charge", "about": "These values are gathered from the members' own records, and the series may have further members that aren't given here. A pair of members is compared in the methods that have both. The methods disagree on it if two put it in opposite orders, each by more than any stated margin, and it's otherwise too close to tell if one is within that margin. Signs are counted likewise. A percentage is null where the mean size is within the margin. Agreement between methods doesn't show that they're right.", "quantities": [{"quantity": "the harmonic wavenumber of the highest local vibrational mode of the defect's light atoms and their neighbours, in cm⁻¹", "methods_and_checks": ["Plane-wave PAW DFT in VASP, by finite displacements, in cells of 64 to 224 sites. Each method relaxes the defect itself, on one fixed lattice. A mode counts as local only outside the host's phonon bands, so a defect with none may still vibrate faster than one whose mode lies in a gap between them. Another method's value is for the mode that is highest in r²SCAN, though it may not be that method's own highest. It's r²SCAN's value times their ratio, which may be from a smaller cell or fewer k-points. A small v is a vacancy. For modes of heavier atoms, r²SCAN passed a check against 45 measured lines in semiconductors, with none in an oxide. It found no mode for one. Its harmonic values of the rest were 2.0% off on average and 9% at worst, and its changes between defects in one host were 8% off, with the right sign in 269 of the 270 that were over 3%. HSE06 was about 2% off, and PBEsol and RPBE 3 to 4% too low."], "members": [{"member": "0", "note": "In r²SCAN it lies 67% above the host's phonon bands. The light atom with the largest share is N (52%), which is nearest to O at 1.35 Å and Ga at 1.91 Å.", "r²SCAN": 1165.0, "HSE06": 1246.0, "PBEsol": 1174.0, "RPBE": 1151.0}, {"member": "+2", "note": "In r²SCAN it lies 68% above the host's phonon bands. The light atom with the largest share is N (66%), which is nearest to O at 1.34 Å and O at 1.37 Å.", "r²SCAN": 1172.0, "HSE06": 1246.0, "PBEsol": 1154.0, "RPBE": 1142.0}, {"member": "+3", "note": "In r²SCAN it lies 89% above the host's phonon bands. The light atom with the largest share is N (58%), which is nearest to O at 1.25 Å and O at 1.28 Å.", "r²SCAN": 1321.0, "HSE06": 1467.0, "PBEsol": 1300.0, "RPBE": 1281.0}], "agreement": {"margin": 10.0, "all methods": {"on_each_member's_sign": {"agree": 3, "disagree": 0}, "on_each_pair's_order": {"agree": 2, "disagree": 0, "too_close_to_tell": 1}}, "HSE06 against r²SCAN": {"on_each_member's_sign": {"agree": 3, "disagree": 0}, "on_each_pair's_order": {"agree": 2, "disagree": 0, "too_close_to_tell": 1}, "mean_difference": 100.0, "mean_absolute_difference_as_percent_of_the_mean_size": 8.2, "mean_absolute_difference_in_changes_between_members_as_percent_of_their_mean_size": 46.2}, "PBEsol against r²SCAN": {"on_each_member's_sign": {"agree": 3, "disagree": 0}, "on_each_pair's_order": {"agree": 2, "disagree": 0, "too_close_to_tell": 1}, "mean_difference": -10.0, "mean_absolute_difference_as_percent_of_the_mean_size": 1.3, "mean_absolute_difference_in_changes_between_members_as_percent_of_their_mean_size": 19.2}, "RPBE against r²SCAN": {"on_each_member's_sign": {"agree": 3, "disagree": 0}, "on_each_pair's_order": {"agree": 2, "disagree": 0, "too_close_to_tell": 1}, "mean_difference": -28.0, "mean_absolute_difference_as_percent_of_the_mean_size": 2.3, "mean_absolute_difference_in_changes_between_members_as_percent_of_their_mean_size": 16.7}}}]}